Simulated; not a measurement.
{"formula": "NaSeF5", "space_group": "Pnma", "property": "effective masses", "method": {"name": "r²SCAN without spin–orbit coupling or phonons, as the bare bands' conductivity masses, averaged over each edge's carriers at 300 K", "program": "The DFT code and BoltzTraP2 26.3.1"}, "notes": ["A carrier's mass is the harmonic mean over directions.", "The distance to the next band is the least at one k-point, among the states within 0.1 eV of the edge.", "Coordinates of k are in the reciprocal axes of the conventional cell.", "The remaining notes are on the crystal's structure and ground state.", "The gap of a halide in r²SCAN is typically 25 to 35% too narrow, by our tests."], "caution": "Some of these results are doubtful; see the notes after them.", "values": {"electron_mass_mₑ": 7.9, "electron_masses_by_direction_mₑ": {"along b": 6.7, "along c": 8.7, "along a": 8.8}, "electron_density_of_states_mass_mₑ": 10, "effective_density_of_conduction_states_at_300_K_per_cm3": 8e+20, "conduction_bottom_at": "near k = (0, 0, 0.36)", "distance_to_the_next_conduction_band_eV": 0.0, "hole_mass_mₑ": 11, "hole_masses_by_direction_mₑ": {"along b": 8.4, "along a": 8.7, "along c": 37}, "hole_density_of_states_mass_mₑ": 18, "effective_density_of_valence_states_at_300_K_per_cm3": 1.9e+21, "valence_top_at": "near k = (0, 0.2, 0)", "distance_to_the_next_valence_band_eV": 0.0}, "structure": {"cell": {"a": 9.824, "b": 5.753, "c": 7.228}, "sites": [["Na", "4c", 0.0036, 0.25, 0.1689], ["Se", "4c", 0.2695, 0.25, 0.8684], ["F", "4c", 0.3114, 0.25, 0.1023], ["F", "8d", 0.1003, 0.5259, 0.3522], ["F", "8d", 0.1405, 0.0257, 0.9488]], "relaxed_in": "r²SCAN", "starting_structure": "a guess, made by putting other elements into another crystal's structure, and relaxing or resizing it with learned potentials"}, "ground_state": {"method": "r²SCAN", "program": "dft", "energy_above_hull_meV_per_atom": 0, "magnetic_order": "none"}, "notes_on_the_results": {"on_the_method": {"known_error": "We have no test on bands as narrow as its electrons' and holes', whose masses depend strongly on the functional, and whose real carriers often hop as small polarons."}}, "run_times": {"this_property": ["r²SCAN single point with band energies, 6 runs (28 atoms, 24 k-points): from 10 s (bands at 30 k-points) to 85 s (bands at 320 k-points) on 16 vCPUs (Intel Xeon), summing to 4.0 min.", "r²SCAN single point with band energies (28 atoms, 24 k-points, bands at 2 k-points): 14 s on 4 vCPUs (Intel Xeon).", "BoltzTraP2, band interpolation and Boltzmann transport (28 atoms, 8 bands, 507 irreducible k-points): 8 s on 4 vCPUs (AMD EPYC).", "Together these used 65 vCPU-minutes."]}}